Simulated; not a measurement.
{"material": "amorphous Si₉₃Ti₇ oxynitride with 28% N", "family": "silicate, aluminate and oxynitride glasses", "design": {"Al": 0, "Mg": 0, "Sr": 0, "La": 0, "Y": 0, "Sc": 0, "Ta": 0, "Ti": 7, "nitrogen": 28}, "nominal_atomic_percent": {"Si": 33.76, "Ti": 2.54, "O": 45.86, "N": 17.83}, "method": "One small cell of this glass, which a learned potential quenched from the melt. r²SCAN in the DFT code relaxed the atoms without spin, in a cell whose volume the potential had set, and HSE06 was run on the result. A gap lies between a cell's highest filled and lowest empty levels at Γ, so tail and defect states count. The formation energy is from the elements' crystals and O₂ and N₂ molecules, with no correction. The quench is many orders of magnitude faster than any real melt's, and the glass has no hydrogen or pores, so a deposited film may be denser or lighter. This composition may crystallise, unmix or lose nitrogen when it is really melted.", "check_against_measurements": "None of these values has been checked against measurements.", "atoms_in_the_cell": {"N": 14, "O": 35, "Si": 26, "Ti": 2}, "shows_crystalline_order": false, "formation_energy_ev_per_atom": -2.323, "r2scan_gap_ev": 3.158, "hse06_gap_ev": 4.369, "relaxation": {"converged": true, "steps": 5, "energy_change_ev": -0.084, "largest_force_left_ev_per_angstrom": 0.051}, "structure_from_the_learned_potential": {"cubic_cell_side_angstrom": 10.087, "positions_angstrom": {"N": [[6.776, 8.913, 3.83], [8.799, 9.334, 1.913], [5.796, 8.309, 8.818], [10.013, 0.024, 7.073], [8.416, 7.8, 7.637], [5.131, 8.389, 5.991], [0.686, 1.402, 4.099], [3.991, 5.454, 4.943], [1.293, 0.451, 1.293], [3.845, 6.782, 7.696], [9.596, 5.405, 8.385], [1.98, 5.79, 2.667], [3.149, 1.298, 2.667], [2.121, 5.932, 9.715]], "O": [[1.112, 3.157, 2.123], [0.465, 2.471, 6.437], [6.272, 9.128, 1.101], [1.983, 1.46, 8.228], [9.384, 4.56, 3.405], [4.826, 3.249, 3.694], [4.6, 6.765, 0.372], [9.814, 9.205, 9.54], [6.954, 1.146, 2.584], [1.482, 4.024, 4.584], [2.291, 7.113, 5.181], [3.006, 2.064, 5.276], [4.545, 1.96, 7.72], [7.73, 6.58, 10.059], [8.737, 5.71, 5.655], [9.415, 8.886, 4.497], [7.812, 1.071, 5.099], [4.26, 7.62, 3.381], [6.957, 5.876, 7.726], [8.255, 3.886, 0.241], [3.717, 1.263, 10.058], [3.721, 9.048, 0.911], [3.661, 9.561, 8.021], [8.367, 6.846, 3.217], [1.915, 5.248, 7.066], [1.06, 7.934, 1.341], [9.644, 2.165, 8.871], [5.719, 3.856, 6.142], [5.153, 0.795, 4.489], [0.965, 7.611, 7.841], [7.119, 2.785, 8.316], [4.502, 4.521, 9.02], [6.72, 5.034, 4.046], [7.724, 1.178, 0.18], [10.016, 5.614, 0.997]], "Si": [[8.858, 5.358, 9.981], [4.618, 8.317, 7.524], [8.372, 8.435, 3.335], [0.189, 9.261, 1.008], [1.409, 1.601, 2.56], [0.906, 4.442, 3.122], [1.379, 6.366, 1.132], [3.074, 6.132, 6.293], [3.798, 5.974, 9.245], [3.495, 1.011, 8.462], [1.125, 6.026, 8.274], [0.471, 1.492, 7.754], [6.694, 0.548, 4.067], [8.198, 2.498, 9.471], [8.276, 5.498, 4.093], [5.335, 4.435, 4.69], [1.45, 2.526, 5.155], [3.059, 0.417, 1.189], [7.128, 7.28, 8.672], [8.523, 6.104, 7.187], [5.333, 8.276, 4.433], [5.084, 8.345, 0.329], [9.826, 8.688, 7.998], [4.028, 1.869, 3.999], [7.429, 0.158, 1.371], [3.086, 6.493, 3.866]], "Ti": [[9.54, 0.432, 5.247], [5.509, 3.46, 7.874]]}}, "structure_relaxed_by_dft": {"cubic_cell_side_angstrom": 10.087, "positions_angstrom": {"N": [[6.768, 8.915, 3.81], [8.797, 9.323, 1.904], [5.802, 8.307, 8.817], [10.022, 0.01, 7.086], [8.41, 7.758, 7.631], [5.145, 8.384, 5.972], [0.682, 1.399, 4.083], [3.987, 5.475, 4.965], [1.3, 0.452, 1.276], [3.824, 6.823, 7.706], [9.598, 5.378, 8.398], [1.96, 5.792, 2.677], [3.148, 1.322, 2.658], [2.119, 5.936, 9.72]], "O": [[1.1, 3.159, 2.116], [0.462, 2.429, 6.427], [6.263, 9.122, 1.108], [1.993, 1.467, 8.242], [9.366, 4.545, 3.4], [4.834, 3.269, 3.697], [4.586, 6.774, 0.384], [9.808, 9.187, 9.534], [6.94, 1.149, 2.576], [1.47, 4.02, 4.578], [2.265, 7.12, 5.185], [3.009, 2.079, 5.26], [4.551, 2.006, 7.713], [7.737, 6.568, 10.055], [8.738, 5.686, 5.658], [9.403, 8.911, 4.496], [7.833, 1.052, 5.077], [4.243, 7.592, 3.384], [6.963, 5.823, 7.748], [8.276, 3.872, 0.271], [3.743, 1.279, 10.054], [3.724, 9.062, 0.909], [3.682, 9.591, 7.997], [8.385, 6.847, 3.232], [1.928, 5.244, 7.068], [1.061, 7.934, 1.335], [9.657, 2.16, 8.886], [5.731, 3.869, 6.145], [5.153, 0.812, 4.484], [0.945, 7.577, 7.834], [7.135, 2.807, 8.329], [4.526, 4.556, 9.003], [6.703, 5.069, 4.059], [7.726, 1.164, 0.176], [10.008, 5.631, 1.004]], "Si": [[8.857, 5.344, 9.988], [4.63, 8.339, 7.516], [8.363, 8.436, 3.332], [0.192, 9.258, 0.993], [1.402, 1.598, 2.55], [0.891, 4.434, 3.122], [1.375, 6.367, 1.132], [3.064, 6.165, 6.304], [3.797, 5.985, 9.247], [3.52, 1.043, 8.461], [1.123, 5.999, 8.28], [0.481, 1.475, 7.764], [6.687, 0.552, 4.063], [8.201, 2.498, 9.482], [8.271, 5.493, 4.104], [5.324, 4.446, 4.708], [1.448, 2.516, 5.146], [3.073, 0.44, 1.18], [7.12, 7.251, 8.665], [8.517, 6.067, 7.194], [5.338, 8.243, 4.421], [5.078, 8.348, 0.325], [9.816, 8.662, 7.991], [4.036, 1.886, 3.992], [7.418, 0.15, 1.377], [3.062, 6.486, 3.883]], "Ti": [[9.559, 0.431, 5.252], [5.535, 3.496, 7.876]]}}, "run_times": ["a learned potential's quench at 7 K/ps in LAMMPS, 4 melts to a run, 4 runs (397 to 402 atoms): 5,019 to 5,116 s each on 4 vCPUs (AMD EPYC).", "a learned potential's quench of 6 small cells in LAMMPS (80 atoms): 327 s on 4 vCPUs (AMD EPYC).", "r²SCAN relaxation, 6 runs (77 to 80 atoms): 19 to 66 s each on 16 vCPUs (AMD EPYC, Intel Xeon).", "r²SCAN single point, 6 runs (77 to 80 atoms): 7 to 10 s each on 16 vCPUs (AMD EPYC, Intel Xeon).", "HSE06 single point, 6 runs (77 to 80 atoms): 15 to 30 s each on 16 vCPUs (AMD EPYC)."]}